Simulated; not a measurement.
{"series": "Clusters of 3 atoms on β-Si₃N₄(10-10) with 4.5 NH₂ and 4.5 NH per nm²", "what_changes": "the metal", "about": "These values are gathered from the members' own records, and the series may have further members that aren't given here. A pair of members is compared in the methods that have both. The methods disagree on it if two put it in opposite orders, each by more than any stated margin, and it's otherwise too close to tell if one is within that margin. Signs are counted likewise. A percentage is null where the mean size is within the margin. Agreement between methods doesn't show that they're right.", "quantities": [{"quantity": "heaped less flat, for the whole cluster (positive if flat is lower), in eV", "methods_and_checks": ["Slab DFT in our DFT code, on the lowest flat and heaped clusters that a search with learned potentials and DFT found. Each semilocal method relaxed those, and any hybrid's or VASP's values are single points. A positive binding is a gain. One that breaks or much stretches a bond of the slab counts as reacted, and is used only where no other was found, or where most clusters react. A cluster is heaped if an atom sits on top of others, or stands over 1.2 Å above one and clearly further from the slab, so an upright one counts. Any other is called flat, and can be tilted, puckered or even three-dimensional. Either may be a saddle. This method missed our own marks against measurements. In r²SCAN+rVV10, dimers' binding on metals had a median error of 47% (0.09 eV; always guessing the measured median gives 34%), too strong in 6 of 14, with the right sign in 10 of 11 changes over 0.1 eV. Lone atoms' binding, nearly all on metals, had a median error of 26% (0.53 eV; always guessing the measured median gives 15%), too strong in 21 of 26, with the right sign in 48 of 62 changes over 0.1 eV. Whether the flat cluster of six is the lower gave the observed wetting in 50 of 59 pairs, and wrongly said 'wets' in 9 and 'does not wet' in 0, while guessing that metals alone are wetted gets 50. No nitride, silica or passivated face was among these. The search can miss a form's lowest cluster, and the slab, its mesh or a sheet's cell can be too small. A search of twice the effort from another seed, on 25 random pairs whose surface mostly stays intact, ended over 0.1 eV lower for 8 of 129 structures and as much higher for 1 (by at most 1.2 eV, or 11% of that one's binding against free atoms). It found 6 forms that the first hadn't, and missed 3. With a denser mesh (and a metal one layer thicker) or a wider sheet, the binding per atom of 12 clusters of four against free atoms moved by at most 0.09 eV (2%). Heaped less flat moved by at most 0.11 eV (10% of its mean size), but for one case whose new search missed the lowest heap, by 2.0 eV."], "members": [{"member": "Ag", "note": "Its own record lists doubts.", "r²SCAN+rVV10": 0.61, "PBEsol": 0.56, "rev-vdW-DF2": 0.56}, {"member": "Al", "note": "Its flat form's atoms differ in height by 0.9 Å, so that form isn't a level layer. Its heaped form reaches 1.4 Å deeper than the flat one, into the surface or a hollow of it, and so isn't a mound on top. Its own record lists doubts.", "r²SCAN+rVV10": 0.17, "PBEsol": 0.09, "rev-vdW-DF2": 0.14}, {"member": "Au", "note": "Its own record lists doubts.", "r²SCAN+rVV10": 0.77, "PBEsol": 0.66, "rev-vdW-DF2": 0.7}, {"member": "Bi", "note": "Its own record lists doubts.", "r²SCAN+rVV10": -0.12, "PBEsol": -0.17, "rev-vdW-DF2": -0.11}, {"member": "Co", "note": "Its flat form's atoms differ in height by 1.2 Å, so that form isn't a level layer. Its own record lists doubts.", "r²SCAN+rVV10": 0.34, "PBEsol": 0.19, "rev-vdW-DF2": 0.1}, {"member": "Cu", "note": "Its own record lists doubts.", "r²SCAN+rVV10": -0.02, "PBEsol": -0.12, "rev-vdW-DF2": 0.05}, {"member": "Fe", "note": "Its flat form's atoms differ in height by 1.2 Å, so that form isn't a level layer. A reacted structure lies 0.3 eV lower in r²SCAN+rVV10. Its own record lists doubts.", "r²SCAN+rVV10": -0.05, "PBEsol": 0.21, "rev-vdW-DF2": 0.14}, {"member": "In", "note": "Its flat form's atoms differ in height by 1.1 Å, so that form isn't a level layer. Its heaped form reaches 1.2 Å deeper than the flat one, into the surface or a hollow of it, and so isn't a mound on top. Its own record lists doubts.", "r²SCAN+rVV10": 0.19, "PBEsol": 0.14, "rev-vdW-DF2": 0.17}, {"member": "Ir", "note": "A reacted structure lies 0.5 eV lower in r²SCAN+rVV10. Its own record lists doubts.", "r²SCAN+rVV10": 0.13, "PBEsol": 0.25}, {"member": "Mg", "note": "Its flat form's atoms differ in height by 0.8 Å, so that form isn't a level layer.", "r²SCAN+rVV10": 0.2, "PBEsol": 0.15, "rev-vdW-DF2": 0.17}, {"member": "Mn", "note": "Its heaped form reaches 1.0 Å deeper than the flat one, into the surface or a hollow of it, and so isn't a mound on top. Its own record lists doubts.", "r²SCAN+rVV10": -0.03, "PBEsol": -0.16, "rev-vdW-DF2": -0.03}, {"member": "Mo", "note": "Its flat form's atoms differ in height by 1.2 Å, so that form isn't a level layer. A reacted structure lies 1.5 eV lower in r²SCAN+rVV10. Its own record lists doubts.", "r²SCAN+rVV10": -0.39, "rev-vdW-DF2": -0.55}, {"member": "Nb", "note": "Its flat form's atoms differ in height by 1.4 Å, so that form isn't a level layer. A reacted structure lies 2.3 eV lower in r²SCAN+rVV10. Its own record lists doubts.", "r²SCAN+rVV10": 0.46, "PBEsol": 0.59, "rev-vdW-DF2": 0.45}, {"member": "Ni", "note": "Its flat form's atoms differ in height by 1.1 Å, so that form isn't a level layer. Its own record lists doubts.", "r²SCAN+rVV10": 0.16, "PBEsol": 0.34, "rev-vdW-DF2": -0.04}, {"member": "Pd", "note": "Its flat form's atoms differ in height by 0.9 Å, so that form isn't a level layer. Its own record lists doubts.", "r²SCAN+rVV10": 0.02, "PBEsol": -0.12, "rev-vdW-DF2": -0.21}, {"member": "Pt", "note": "Its own record lists doubts.", "r²SCAN+rVV10": 0.22, "PBEsol": 0.38, "rev-vdW-DF2": 0.29}, {"member": "Re", "note": "Its flat form's atoms differ in height by 1.0 Å, so that form isn't a level layer. Its heaped form reaches 0.9 Å deeper than the flat one, into the surface or a hollow of it, and so isn't a mound on top. A reacted structure lies 1.4 eV lower in r²SCAN+rVV10. Its own record lists doubts.", "r²SCAN+rVV10": 0.02, "PBEsol": -0.23, "rev-vdW-DF2": -0.04}, {"member": "Rh", "note": "Its flat form's atoms differ in height by 0.9 Å, so that form isn't a level layer. Its own record lists doubts.", "r²SCAN+rVV10": 0.06, "PBEsol": 0.29, "rev-vdW-DF2": 0.03}, {"member": "Ru", "note": "Its heaped form reaches 0.8 Å deeper than the flat one, into the surface or a hollow of it, and so isn't a mound on top. A reacted structure lies 1.2 eV lower in r²SCAN+rVV10. Its own record lists doubts.", "r²SCAN+rVV10": 0.05, "PBEsol": 0.04, "rev-vdW-DF2": 0.04}, {"member": "Sb", "note": "Its own record lists doubts.", "r²SCAN+rVV10": -0.08, "PBEsol": -0.11, "rev-vdW-DF2": -0.05}, {"member": "Sn", "note": "Its own record lists doubts.", "r²SCAN+rVV10": 0.08, "PBEsol": -0.04, "rev-vdW-DF2": 0.16}, {"member": "Ta", "note": "Its flat form's atoms differ in height by 1.6 Å, so that form isn't a level layer. A reacted structure lies 1.7 eV lower in r²SCAN+rVV10. Its own record lists doubts.", "r²SCAN+rVV10": 0.79, "PBEsol": 1.13, "rev-vdW-DF2": 0.9}, {"member": "Ti", "note": "Its flat form's atoms differ in height by 1.5 Å, so that form isn't a level layer. A reacted structure lies 1.9 eV lower in r²SCAN+rVV10. Its own record lists doubts.", "r²SCAN+rVV10": 0.61, "rev-vdW-DF2": 0.89}, {"member": "W", "note": "Its flat form's atoms differ in height by 1.2 Å, so that form isn't a level layer. A reacted structure lies 0.4 eV lower in r²SCAN+rVV10. Its own record lists doubts.", "r²SCAN+rVV10": -0.58, "PBEsol": -0.72, "rev-vdW-DF2": -0.67}, {"member": "Zn", "note": "Its own record lists doubts.", "r²SCAN+rVV10": 0.28, "PBEsol": 0.21, "rev-vdW-DF2": 0.09}], "agreement": {"margin": 0.05, "all methods": {"on_each_member's_sign": {"agree": 15, "disagree": 0, "too_close_to_tell": 10}, "on_each_pair's_order": {"agree": 204, "disagree": 42, "too_close_to_tell": 52}}, "rev-vdW-DF2 against r²SCAN+rVV10": {"on_each_member's_sign": {"agree": 15, "disagree": 0, "too_close_to_tell": 9}, "on_each_pair's_order": {"agree": 205, "disagree": 20, "too_close_to_tell": 51}, "mean_difference": -0.0242, "mean_absolute_difference_as_percent_of_the_mean_size": 35.9, "mean_absolute_difference_in_changes_between_members_as_percent_of_their_mean_size": 38.5}, "PBEsol against r²SCAN+rVV10": {"on_each_member's_sign": {"agree": 16, "disagree": 0, "too_close_to_tell": 7}, "on_each_pair's_order": {"agree": 184, "disagree": 21, "too_close_to_tell": 48}, "mean_difference": -0.00478, "mean_absolute_difference_as_percent_of_the_mean_size": 54.3, "mean_absolute_difference_in_changes_between_members_as_percent_of_their_mean_size": 52.8}}}, {"quantity": "binding per atom, against lone adatoms, in eV", "methods_and_checks": ["Slab DFT in our DFT code, on the lowest flat and heaped clusters that a search with learned potentials and DFT found. Each semilocal method relaxed those, and any hybrid's or VASP's values are single points. A positive binding is a gain. One that breaks or much stretches a bond of the slab counts as reacted, and is used only where no other was found, or where most clusters react. A cluster is heaped if an atom sits on top of others, or stands over 1.2 Å above one and clearly further from the slab, so an upright one counts. Any other is called flat, and can be tilted, puckered or even three-dimensional. Either may be a saddle. This method missed our own marks against measurements. In r²SCAN+rVV10, dimers' binding on metals had a median error of 47% (0.09 eV; always guessing the measured median gives 34%), too strong in 6 of 14, with the right sign in 10 of 11 changes over 0.1 eV. Lone atoms' binding, nearly all on metals, had a median error of 26% (0.53 eV; always guessing the measured median gives 15%), too strong in 21 of 26, with the right sign in 48 of 62 changes over 0.1 eV. Whether the flat cluster of six is the lower gave the observed wetting in 50 of 59 pairs, and wrongly said 'wets' in 9 and 'does not wet' in 0, while guessing that metals alone are wetted gets 50. No nitride, silica or passivated face was among these. The search can miss a form's lowest cluster, and the slab, its mesh or a sheet's cell can be too small. A search of twice the effort from another seed, on 25 random pairs whose surface mostly stays intact, ended over 0.1 eV lower for 8 of 129 structures and as much higher for 1 (by at most 1.2 eV, or 11% of that one's binding against free atoms). It found 6 forms that the first hadn't, and missed 3. With a denser mesh (and a metal one layer thicker) or a wider sheet, the binding per atom of 12 clusters of four against free atoms moved by at most 0.09 eV (2%). Heaped less flat moved by at most 0.11 eV (10% of its mean size), but for one case whose new search missed the lowest heap, by 2.0 eV."], "members": [{"member": "Ag", "note": "Its own record lists doubts.", "r²SCAN+rVV10": 1.08, "PBEsol": 1.17, "rev-vdW-DF2": 1.06}, {"member": "Al", "note": "Its flat form's atoms differ in height by 0.9 Å, so that form isn't a level layer. Its heaped form reaches 1.4 Å deeper than the flat one, into the surface or a hollow of it, and so isn't a mound on top. Its own record lists doubts.", "r²SCAN+rVV10": 0.97, "PBEsol": 0.98, "rev-vdW-DF2": 0.85}, {"member": "Au", "note": "Its own record lists doubts.", "r²SCAN+rVV10": 1.14, "PBEsol": 1.22, "rev-vdW-DF2": 1.1}, {"member": "Bi", "note": "Its own record lists doubts.", "r²SCAN+rVV10": 1.52, "PBEsol": 1.99, "rev-vdW-DF2": 1.76}, {"member": "Co", "note": "Its flat form's atoms differ in height by 1.2 Å, so that form isn't a level layer. Its own record lists doubts.", "r²SCAN+rVV10": 1.05, "PBEsol": 1.92, "rev-vdW-DF2": 1.48}, {"member": "Cu", "note": "Its own record lists doubts.", "r²SCAN+rVV10": 1.04, "PBEsol": 1.15, "rev-vdW-DF2": 1.0}, {"member": "Fe", "note": "Its flat form's atoms differ in height by 1.2 Å, so that form isn't a level layer. A reacted structure lies 0.3 eV lower in r²SCAN+rVV10. Its own record lists doubts.", "r²SCAN+rVV10": 0.98, "PBEsol": 1.8, "rev-vdW-DF2": 1.38}, {"member": "In", "note": "Its flat form's atoms differ in height by 1.1 Å, so that form isn't a level layer. Its heaped form reaches 1.2 Å deeper than the flat one, into the surface or a hollow of it, and so isn't a mound on top. Its own record lists doubts.", "r²SCAN+rVV10": 0.67, "PBEsol": 0.77, "rev-vdW-DF2": 0.62}, {"member": "Ir", "note": "A reacted structure lies 0.5 eV lower in r²SCAN+rVV10. Its own record lists doubts.", "r²SCAN+rVV10": 1.66, "PBEsol": 1.42}, {"member": "Mg", "note": "Its flat form's atoms differ in height by 0.8 Å, so that form isn't a level layer.", "r²SCAN+rVV10": 0.38, "PBEsol": 0.38, "rev-vdW-DF2": 0.26}, {"member": "Mn", "note": "Its heaped form reaches 1.0 Å deeper than the flat one, into the surface or a hollow of it, and so isn't a mound on top. Its own record lists doubts.", "r²SCAN+rVV10": 0.67, "PBEsol": 1.0, "rev-vdW-DF2": 0.72}, {"member": "Mo", "note": "Its flat form's atoms differ in height by 1.2 Å, so that form isn't a level layer. A reacted structure lies 1.5 eV lower in r²SCAN+rVV10. Its own record lists doubts.", "r²SCAN+rVV10": 1.68, "PBEsol": 2.81, "rev-vdW-DF2": 2.6}, {"member": "Nb", "note": "Its flat form's atoms differ in height by 1.4 Å, so that form isn't a level layer. A reacted structure lies 2.3 eV lower in r²SCAN+rVV10. Its own record lists doubts.", "r²SCAN+rVV10": 1.84, "PBEsol": 2.65, "rev-vdW-DF2": 2.46}, {"member": "Ni", "note": "Its flat form's atoms differ in height by 1.1 Å, so that form isn't a level layer. Its own record lists doubts.", "r²SCAN+rVV10": 1.07, "PBEsol": 0.73, "rev-vdW-DF2": 0.84}, {"member": "Pd", "note": "Its flat form's atoms differ in height by 0.9 Å, so that form isn't a level layer. Its own record lists doubts.", "r²SCAN+rVV10": 0.52, "PBEsol": 0.36, "rev-vdW-DF2": 0.51}, {"member": "Pt", "note": "Its own record lists doubts.", "r²SCAN+rVV10": 1.23, "PBEsol": 0.98, "rev-vdW-DF2": 1.18}, {"member": "Re", "note": "Its flat form's atoms differ in height by 1.0 Å, so that form isn't a level layer. Its heaped form reaches 0.9 Å deeper than the flat one, into the surface or a hollow of it, and so isn't a mound on top. A reacted structure lies 1.4 eV lower in r²SCAN+rVV10. Its own record lists doubts.", "r²SCAN+rVV10": 2.72, "PBEsol": 3.61, "rev-vdW-DF2": 3.22}, {"member": "Rh", "note": "Its flat form's atoms differ in height by 0.9 Å, so that form isn't a level layer. Its own record lists doubts.", "r²SCAN+rVV10": 0.92, "PBEsol": 0.77, "rev-vdW-DF2": 0.95}, {"member": "Ru", "note": "Its heaped form reaches 0.8 Å deeper than the flat one, into the surface or a hollow of it, and so isn't a mound on top. A reacted structure lies 1.2 eV lower in r²SCAN+rVV10. Its own record lists doubts.", "r²SCAN+rVV10": 1.66, "PBEsol": 1.07, "rev-vdW-DF2": 1.41}, {"member": "Sb", "note": "Its own record lists doubts.", "r²SCAN+rVV10": 1.73, "PBEsol": 1.81, "rev-vdW-DF2": 1.71}, {"member": "Sn", "note": "Its own record lists doubts.", "r²SCAN+rVV10": 0.82, "PBEsol": 1.05, "rev-vdW-DF2": 0.92}, {"member": "Ta", "note": "Its flat form's atoms differ in height by 1.6 Å, so that form isn't a level layer. A reacted structure lies 1.7 eV lower in r²SCAN+rVV10. Its own record lists doubts.", "r²SCAN+rVV10": 2.56, "PBEsol": 3.19, "rev-vdW-DF2": 2.85}, {"member": "Ti", "note": "Its flat form's atoms differ in height by 1.5 Å, so that form isn't a level layer. A reacted structure lies 1.9 eV lower in r²SCAN+rVV10. Its own record lists doubts.", "r²SCAN+rVV10": 1.14, "PBEsol": 1.67, "rev-vdW-DF2": 1.5}, {"member": "W", "note": "Its flat form's atoms differ in height by 1.2 Å, so that form isn't a level layer. A reacted structure lies 0.4 eV lower in r²SCAN+rVV10. Its own record lists doubts.", "r²SCAN+rVV10": 2.79, "PBEsol": 3.67, "rev-vdW-DF2": 3.35}, {"member": "Zn", "note": "Its own record lists doubts.", "r²SCAN+rVV10": 0.26, "PBEsol": 0.29, "rev-vdW-DF2": 0.04}], "agreement": {"margin": 0.04, "all methods": {"on_each_member's_sign": {"agree": 24, "disagree": 0, "too_close_to_tell": 1}, "on_each_pair's_order": {"agree": 242, "disagree": 37, "too_close_to_tell": 21}}, "PBEsol against r²SCAN+rVV10": {"on_each_member's_sign": {"agree": 25, "disagree": 0}, "on_each_pair's_order": {"agree": 244, "disagree": 35, "too_close_to_tell": 21}, "mean_difference": 0.254, "mean_absolute_difference_as_percent_of_the_mean_size": 30.6, "mean_absolute_difference_in_changes_between_members_as_percent_of_their_mean_size": 70.5}, "rev-vdW-DF2 against r²SCAN+rVV10": {"on_each_member's_sign": {"agree": 23, "disagree": 0, "too_close_to_tell": 1}, "on_each_pair's_order": {"agree": 243, "disagree": 18, "too_close_to_tell": 15}, "mean_difference": 0.139, "mean_absolute_difference_as_percent_of_the_mean_size": 18.6, "mean_absolute_difference_in_changes_between_members_as_percent_of_their_mean_size": 45.3}}}, {"quantity": "energy per atom over the bulk metal, in eV", "methods_and_checks": ["Slab DFT in our DFT code, on the lowest flat and heaped clusters that a search with learned potentials and DFT found. Each semilocal method relaxed those, and any hybrid's or VASP's values are single points. A positive binding is a gain. One that breaks or much stretches a bond of the slab counts as reacted, and is used only where no other was found, or where most clusters react. A cluster is heaped if an atom sits on top of others, or stands over 1.2 Å above one and clearly further from the slab, so an upright one counts. Any other is called flat, and can be tilted, puckered or even three-dimensional. Either may be a saddle. This method missed our own marks against measurements. In r²SCAN+rVV10, dimers' binding on metals had a median error of 47% (0.09 eV; always guessing the measured median gives 34%), too strong in 6 of 14, with the right sign in 10 of 11 changes over 0.1 eV. Lone atoms' binding, nearly all on metals, had a median error of 26% (0.53 eV; always guessing the measured median gives 15%), too strong in 21 of 26, with the right sign in 48 of 62 changes over 0.1 eV. Whether the flat cluster of six is the lower gave the observed wetting in 50 of 59 pairs, and wrongly said 'wets' in 9 and 'does not wet' in 0, while guessing that metals alone are wetted gets 50. No nitride, silica or passivated face was among these. The search can miss a form's lowest cluster, and the slab, its mesh or a sheet's cell can be too small. A search of twice the effort from another seed, on 25 random pairs whose surface mostly stays intact, ended over 0.1 eV lower for 8 of 129 structures and as much higher for 1 (by at most 1.2 eV, or 11% of that one's binding against free atoms). It found 6 forms that the first hadn't, and missed 3. With a denser mesh (and a metal one layer thicker) or a wider sheet, the binding per atom of 12 clusters of four against free atoms moved by at most 0.09 eV (2%). Heaped less flat moved by at most 0.11 eV (10% of its mean size), but for one case whose new search missed the lowest heap, by 2.0 eV."], "members": [{"member": "Ag", "note": "Its own record lists doubts.", "r²SCAN+rVV10": 1.37, "PBEsol": 1.37, "rev-vdW-DF2": 1.17}, {"member": "Al", "note": "Its flat form's atoms differ in height by 0.9 Å, so that form isn't a level layer. Its heaped form reaches 1.4 Å deeper than the flat one, into the surface or a hollow of it, and so isn't a mound on top. Its own record lists doubts.", "r²SCAN+rVV10": 1.48, "PBEsol": 1.55, "rev-vdW-DF2": 1.3}, {"member": "Au", "note": "Its own record lists doubts.", "r²SCAN+rVV10": 1.3, "PBEsol": 1.29, "rev-vdW-DF2": 1.11}, {"member": "Co", "note": "Its flat form's atoms differ in height by 1.2 Å, so that form isn't a level layer. Its own record lists doubts.", "r²SCAN+rVV10": 2.46, "PBEsol": 2.62, "rev-vdW-DF2": 2.52}, {"member": "Cu", "note": "Its own record lists doubts.", "r²SCAN+rVV10": 1.83, "PBEsol": 1.79, "rev-vdW-DF2": 1.57}, {"member": "Fe", "note": "Its flat form's atoms differ in height by 1.2 Å, so that form isn't a level layer. A reacted structure lies 0.3 eV lower in r²SCAN+rVV10. Its own record lists doubts.", "r²SCAN+rVV10": 2.64, "PBEsol": 2.67, "rev-vdW-DF2": 2.55}, {"member": "Ir", "note": "A reacted structure lies 0.5 eV lower in r²SCAN+rVV10. Its own record lists doubts.", "r²SCAN+rVV10": 3.43, "PBEsol": 3.5}, {"member": "Mg", "note": "Its flat form's atoms differ in height by 0.8 Å, so that form isn't a level layer.", "r²SCAN+rVV10": 1.08, "PBEsol": 1.08, "rev-vdW-DF2": 0.84}, {"member": "Mo", "note": "Its flat form's atoms differ in height by 1.2 Å, so that form isn't a level layer. A reacted structure lies 1.5 eV lower in r²SCAN+rVV10. Its own record lists doubts.", "r²SCAN+rVV10": 3.58, "PBEsol": 3.62, "rev-vdW-DF2": 3.43}, {"member": "Nb", "note": "Its flat form's atoms differ in height by 1.4 Å, so that form isn't a level layer. A reacted structure lies 2.3 eV lower in r²SCAN+rVV10. Its own record lists doubts.", "r²SCAN+rVV10": 3.18, "PBEsol": 3.17, "rev-vdW-DF2": 3.06}, {"member": "Ni", "note": "Its flat form's atoms differ in height by 1.1 Å, so that form isn't a level layer. Its own record lists doubts.", "r²SCAN+rVV10": 2.16, "PBEsol": 2.14, "rev-vdW-DF2": 2.05}, {"member": "Pd", "note": "Its flat form's atoms differ in height by 0.9 Å, so that form isn't a level layer. Its own record lists doubts.", "r²SCAN+rVV10": 2.04, "PBEsol": 2.0, "rev-vdW-DF2": 1.84}, {"member": "Pt", "note": "Its own record lists doubts.", "r²SCAN+rVV10": 2.13, "PBEsol": 2.07, "rev-vdW-DF2": 1.94}, {"member": "Re", "note": "Its flat form's atoms differ in height by 1.0 Å, so that form isn't a level layer. Its heaped form reaches 0.9 Å deeper than the flat one, into the surface or a hollow of it, and so isn't a mound on top. A reacted structure lies 1.4 eV lower in r²SCAN+rVV10. Its own record lists doubts.", "r²SCAN+rVV10": 4.48, "PBEsol": 4.5, "rev-vdW-DF2": 4.28}, {"member": "Rh", "note": "Its flat form's atoms differ in height by 0.9 Å, so that form isn't a level layer. Its own record lists doubts.", "r²SCAN+rVV10": 2.85, "PBEsol": 2.94, "rev-vdW-DF2": 2.82}, {"member": "Ru", "note": "Its heaped form reaches 0.8 Å deeper than the flat one, into the surface or a hollow of it, and so isn't a mound on top. A reacted structure lies 1.2 eV lower in r²SCAN+rVV10. Its own record lists doubts.", "r²SCAN+rVV10": 3.54, "PBEsol": 3.84, "rev-vdW-DF2": 3.61}, {"member": "Ta", "note": "Its flat form's atoms differ in height by 1.6 Å, so that form isn't a level layer. A reacted structure lies 1.7 eV lower in r²SCAN+rVV10. Its own record lists doubts.", "r²SCAN+rVV10": 3.83, "PBEsol": 3.71, "rev-vdW-DF2": 3.59}, {"member": "Ti", "note": "Its flat form's atoms differ in height by 1.5 Å, so that form isn't a level layer. A reacted structure lies 1.9 eV lower in r²SCAN+rVV10. Its own record lists doubts.", "r²SCAN+rVV10": 2.27, "PBEsol": 2.32, "rev-vdW-DF2": 2.23}, {"member": "W", "note": "Its flat form's atoms differ in height by 1.2 Å, so that form isn't a level layer. A reacted structure lies 0.4 eV lower in r²SCAN+rVV10. Its own record lists doubts.", "r²SCAN+rVV10": 4.51, "PBEsol": 4.4, "rev-vdW-DF2": 4.16}, {"member": "Zn", "note": "Its own record lists doubts.", "r²SCAN+rVV10": 1.19, "PBEsol": 1.19, "rev-vdW-DF2": 0.86}], "agreement": {"margin": 0.04, "all methods": {"on_each_member's_sign": {"agree": 20, "disagree": 0}, "on_each_pair's_order": {"agree": 184, "disagree": 1, "too_close_to_tell": 5}}, "PBEsol against r²SCAN+rVV10": {"on_each_member's_sign": {"agree": 20, "disagree": 0}, "on_each_pair's_order": {"agree": 186, "disagree": 1, "too_close_to_tell": 3}, "mean_difference": 0.021, "mean_absolute_difference_as_percent_of_the_mean_size": 2.4, "mean_absolute_difference_in_changes_between_members_as_percent_of_their_mean_size": 7.9}, "rev-vdW-DF2 against r²SCAN+rVV10": {"on_each_member's_sign": {"agree": 19, "disagree": 0}, "on_each_pair's_order": {"agree": 165, "disagree": 0, "too_close_to_tell": 6}, "mean_difference": -0.157, "mean_absolute_difference_as_percent_of_the_mean_size": 6.8, "mean_absolute_difference_in_changes_between_members_as_percent_of_their_mean_size": 10.4}}}]}